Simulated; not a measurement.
{"formula": "FeTaTe5", "space_group": "Cmcm", "property": "Bader charges", "method": {"name": "r²SCAN+rVV10, with Bader's analysis of the density", "program": "our DFT code", "known_error": "In our tests on over 100 crystals, our DFT code's and VASP's mean charges of an element differed by 0.01 e in the median, and by about 0.3 e at most, in perchlorates, where our DFT code's match a calculation with all the electrons."}, "notes": ["Sites are numbered by element in the order of the structure's list, and are given only where an element's atoms differ by 0.05 e or more.", "A Bader charge is not an oxidation state: in a salt it's usually smaller, and in an alloy it also counts how the atoms share the space.", "Our own script averages the atoms' charges, and gives any maximum of the density on a bond between two like atoms of a non-metal or metalloid to those atoms.", "Electrons between the atoms, as in an electride, count as an atom's unless the density has a maximum there.", "The values leave out spin–orbit coupling.", "The remaining notes are on the crystal's structure and ground state.", "r²SCAN+rVV10 can give a metal moments that are too large, or that the real one lacks, and can choose the wrong order."], "caution": "The crystal's structure or ground state is in some doubt; see the notes after the results.", "structure": {"cell": {"a": 3.645, "b": 13.445, "c": 15.42}, "sites": [["Fe", "4a", 0, 0, 0], ["Ta", "4c", 0, 0.4836, 0.25], ["Te", "4c", 0, 0.8252, 0.25], ["Te", "8f", 0, 0.0968, 0.1461], ["Te", "8f", 0, 0.3892, 0.0752]], "relaxed_in": "r²SCAN+rVV10", "starting_structure": "a guess, made by putting other elements into another crystal's structure, and relaxing or resizing it with learned potentials"}, "values": {"mean_charges_e": {"Fe": 0.44, "Ta": 1.37, "Te": -0.36}, "charges_of_unlike_sites_e": {"Te1": -0.41, "Te2": -0.43, "Te3": -0.27}, "mean_basin_volumes_Å3": {"Fe": 12.3, "Ta": 14.8, "Te": 32.3}}, "ground_state": {"method": "r²SCAN+rVV10", "program": "our DFT code", "energy_above_hull_meV_per_atom": 30, "magnetic_order": "antiferromagnetic", "kind_of_order_is_decided_in_this_method": false}, "notes_on_the_results": {"notes": ["The remaining notes are on the crystal's structure and ground state.", "The magnetic order is undecided, since the lowest states are too close to rank with confidence."]}, "run_times": {"this_property": ["Our DFT code, r²SCAN+rVV10 single point with Bader charges (28 atoms, 160 k-points, spin-polarised): 4.7 min on 16 vCPUs (Intel Xeon)."]}}